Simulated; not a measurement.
{"formula": "KSr2IO6", "space_group": "P2_1/c", "property": "lattice thermal conductivity", "of": {"temperature_K": 300}, "method": {"name": "harmonic phonons by finite displacements in r²SCAN", "program": "Our DFT code for the forces and phonopy 4.13 for the interpolation, with our own scripts for the force constants and sums", "known_error": "In our tests of r²SCAN, 11 of 136 crystals with a measured structure had an imaginary mode, and in 7 crystals whose lowest mode was at 20i to 73i cm⁻¹, VASP's lay within 9 cm⁻¹ of it."}, "notes": ["Wavevectors q are in the reciprocal axes of the conventional cell.", "The values leave out spin–orbit coupling.", "The remaining notes are on the crystal's structure and ground state.", "The gap in r²SCAN is typically 20 to 30% too narrow, by our tests."], "caution": "Some of these results are doubtful; see the notes after them.", "structure": {"cell": {"a": 5.86, "b": 6.222, "c": 10.137, "beta": 124.03}, "sites": [["K", "2a", 0, 0, 0], ["Sr", "4e", 0.2243, 0.0523, 0.7418], ["I", "2d", 0.5, 0, 0.5], ["O", "4e", 0.1979, 0.1632, 0.4615], ["O", "4e", 0.2688, 0.7454, 0.9171], ["O", "4e", 0.4103, 0.0709, 0.2954]], "relaxed_in": "r²SCAN", "starting_structure": "a guess, made by putting other elements into another crystal's structure, and relaxing or resizing it with learned potentials"}, "values": {"conductivity_W_per_m_K": null}, "ground_state": {"method": "r²SCAN", "program": "our DFT code", "energy_above_hull_meV_per_atom": 0, "magnetic_order": "none"}, "notes_on_the_results": {"notes": ["No conductivity was calculated, since the Boltzmann equation needs every phonon to be real.", "There are imaginary modes at 1 of the 8 wavevectors that were calculated. The lowest calculated mode is 63i cm⁻¹ at q = (1/2, 0, 0). It has 54% of its kinetic energy on O, 25% on K and 21% on Sr. O moves furthest. So the crystal would distort at 0 K, unless zero-point motion prevents it. Heat can make such a structure stable, which harmonic phonons can't show.", "The remaining notes are on the crystal's structure and ground state.", "Learned potentials relaxed some other structures of this formula and put them higher, and DFT didn't calculate them, so one may still be lower."]}, "run_times": {"this_property": ["Our DFT code, r²SCAN single point, 37 runs (20 atoms, 32 k-points): 32 to 44 s each on 4 vCPUs (Intel Xeon), summing to 23 min.", "Our DFT code, r²SCAN single point, 108 runs (40 atoms, 16 k-points): 8 to 34 s each on 16 vCPUs, summing to 32 min.", "Our DFT code, r²SCAN DFPT permittivity and Born charges with their ground state (20 atoms, 36 k-points, further k-points of its own for the field's response): 19 s on 16 vCPUs (Intel Xeon).", "phonopy, phonon spectrum and thermal properties from given force constants (20 atoms): 6 s on 4 vCPUs (AMD EPYC).", "phonopy, phonon density of states from given force constants (20 atoms): 3 s on 4 vCPUs (AMD EPYC).", "Together these used 10 vCPU-hours."]}}